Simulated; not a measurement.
{"reaction": "Ta((CH3)3CN)(N(CH3)2)3 + SiH4 → Ta((CH3)3CNH)(N(CH3)2)3(SiH3)", "what": "Addition in the gas: the H–SiH3 bond of SiH4 adds across Ta=(CH3)3CN, with SiH3 going to Ta.", "abbreviations": {"(CH3)3CN": "tert-butylimido, bound by N"}, "about": "One reaction of two uncharged molecules in the gas. The first is a precursor for atomic layer or chemical vapour deposition, a fragment of one or the product of its earlier exchanges, and the other a co-reactant, etchant, by-product or radical that it may meet. Such reactions run where doses overlap, and are only analogues of those on a surface. The reaction was listed by rule, so the same pair may react faster in another way, and its molecules may never have been made. Each is taken as a monomer, though some, such as BH3 and many of Al's, dimerise. Formulas show which atoms are joined, and no multiple bonds.", "method": {"program": "PySCF 2.15.1, in Gaussian basis sets with density fitting. Elements beyond Kr have scalar-relativistic core potentials, and lighter ones no relativity.", "search": "The learned potential OrbMol-v2 searched each molecule's shapes, conformers and spins. It sought the path from random guesses with the bonds half made, and by drawing the free molecules together, and followed each saddle down on both sides. Isomers of one complex are taken to interconvert freely.", "structures": "The lowest few forms of each molecule and the lowest path's saddles were relaxed in ωB97X-D3(BJ), in def2-TZVP with def2-SVP on C and H. So were that path's intermediates, and the reactants' complex and the deepest one where the potential binds them by over 34 kJ/mol, in one whole spin. That functional also gave the harmonic vibrations (by finite differences), the dipoles, the Mayer bond orders and the Hirshfeld charges, whose free atoms are spherical, spin-restricted Hartree–Fock ones.", "energies": "Single points on those structures in def2-TZVPD, with no counterpoise correction. ωB97M-V is the main method, and each molecule has the spin that is lowest in it. Open shells are unrestricted, and so is a singlet saddle, pair's complex or molecule with a partly filled d shell, where ωB97X-D3(BJ) finds that lower. Those states were tested for stability only in that functional, from which the others start. The d⁰ molecules of Cr, Ru and Os were tested too, unless a doubt says otherwise, but are taken as open shells only where all four functionals prefer that by 8 kJ/mol or more, since exact exchange favours it. Other singlet molecules are restricted and untested. r²SCAN has no exact exchange, and usually puts barriers too low. Spin–orbit coupling is left out, but for the levels of free O, OH and halogen atoms, which are from separate first-order PBE0 runs in our DFT code.", "thermal_terms": "Ideal gases at 1 bar, of rigid rotors with unscaled harmonic vibrations, each in one conformer. The entropy of modes under about 100 cm⁻¹ is damped by Grimme's formula. All the methods share these terms.", "rates": "Transition-state theory from the free reactants over each saddle, with Eckart's tunnelling. That is in series with their meeting, as hard spheres 5 Å across, and with the products' parting, by detailed balance with such a meeting (or for a single product, with its falling apart at kT/h). They're forward rates, in the limit of high pressure, with any complex in a steady state. An error of 10 kJ/mol changes one eightfold at 300 °C. The shared entropies' error can be tenfold too, and isn't in the spread."}, "known_errors": ["Against measurements on small molecules, ωB97M-V missed three of our five marks. Its reaction enthalpies are off by 7 kJ/mol on average (8%) in 27 cases with no transition metal, which passed, and by 20 (24%) in 14 with one, which missed. Its 16 rates of abstraction are off threefold on average, which passed. Its 12 other rates are off twentyfold, and their changes between like cases by 106%, which missed. The worst are its only two of transition metals: Ti(NMe2)4 with NH3 is ten million times too slow, for no known reason, and Fe(CO)4 with H2, which changes spin, 20,000 times too fast. Its 20 activation energies are off by 7 kJ/mol (42%), which missed. In that order CCSD(T), which lacks that Ti case, is off by 6%, 16%, elevenfold, eightfold and 21%. Four more cases have no calculated rate. Nearly all the rates are of silanes and germanes, and none is of Mo, W, Ru, Rh or Ir, nor of an exchange between centres, a silylation, an addition to an oxo or a transfer of O.", "In 47 random cases with a rate, most of them small, a separate search from other random starts gave one over ten times higher in 1 (2%), by 300,000 times, and over ten times lower in 2.", "DFT refines only the potential's lowest saddle for a stage, unless that fails. "], "molecules": {"Ta((CH3)3CN)(N(CH3)2)3": {"spin": "singlet", "charges_e": ["Ta +0.67"], "dipole_D": 1.52, "symmetry_number": 3}, "SiH4": {"spin": "singlet", "reacting_bonds": ["H–Si 1.48 Å, order 0.96"], "dipole_D": 0.0, "symmetry_number": 12}, "Ta((CH3)3CNH)(N(CH3)2)3(SiH3)": {"spin": "singlet", "reacting_bonds": ["Ta–Si 2.62 Å, order 0.96", "H–N 1.01 Å, order 0.93"], "charges_e": ["Ta +0.61"], "dipole_D": 3.48, "symmetry_number": 1}}, "the_parted_bond_in_the_product": "H–Si 2.69 Å, order 0.00", "reaction_enthalpy_at_298_K_kJ_mol": {"ωB97M-V": 16.8, "PW6B95-D3(BJ)": 17.9, "PBE0-D3(BJ)": 7.6, "r²SCAN-D4": 15.4, "range": "10.3 kJ/mol, 71% of their mean size", "signs": "agree"}, "of_which_zero_point_kJ_mol": 16.7, "reaction_entropy_at_298_K_J_mol_K": -151.5, "ωB97M-V_reaction_free_energy_at_1_bar_kJ_mol": {"100 °C": 73.2, "200 °C": 88.0, "300 °C": 102.5, "400 °C": 116.7}, "paths": [{"whole_spin": "singlet", "tries": 200, "path": "The lowest found. A lower one may exist.", "stages": [{"saddle_between": "the reactants' complex and the product, by descents in DFT", "imaginary_mode_cm-1": "1501i", "enthalpy_over_the_free_reactants_at_298_K_kJ_mol": {"ωB97M-V": 121.4, "PW6B95-D3(BJ)": 111.9, "PBE0-D3(BJ)": 95.1, "r²SCAN-D4": 95.6, "range": "26.3 kJ/mol, 25% of their mean size", "signs": "agree"}, "of_which_zero_point_kJ_mol": 0.1, "entropy_at_298_K_J_mol_K": -142.4, "parting": ["H–Si 1.91 Å, order 0.36"], "forming": ["Ta–Si 2.79 Å, order 0.64", "H–N 1.37 Å, order 0.32"], "other_bonds_between_the_two": ["Ta–H 1.93 Å, order 0.25"], "charge_on_the_first_reactants_atoms_e": 0.11, "structure_Å": "Ta 0.00 0.00 0.00; C -1.83 1.32 -3.40; H -2.73 1.20 -2.77; H -2.09 1.98 -4.24; H -1.56 0.34 -3.81; C -0.68 1.91 -2.57; C -1.10 3.25 -1.95; H -0.28 3.66 -1.34; H -1.97 3.11 -1.30; H -1.35 3.98 -2.74; C 0.56 2.10 -3.46; H 0.90 1.13 -3.87; H 0.35 2.77 -4.30; H 1.39 2.53 -2.87; N -0.36 1.00 -1.49; C 2.48 -1.00 1.32; H 1.66 -1.30 1.99; H 3.22 -0.46 1.94; H 2.96 -1.92 0.93; N 1.99 -0.16 0.24; C 3.04 0.28 -0.65; H 3.77 0.92 -0.12; H 3.59 -0.57 -1.08; H 2.62 0.87 -1.48; C -1.46 -2.16 1.48; H -2.38 -2.13 2.09; H -0.63 -1.87 2.15; H -1.29 -3.20 1.16; N -1.53 -1.25 0.35; C -2.65 -1.56 -0.52; H -2.60 -2.60 -0.90; H -2.65 -0.89 -1.39; H -3.61 -1.44 0.00; C 0.79 1.68 2.50; H 0.51 2.74 2.62; H 0.96 1.27 3.51; H 1.75 1.64 1.95; N -0.24 0.94 1.79; C -1.50 1.05 2.49; H -1.81 2.11 2.60; H -1.44 0.62 3.51; H -2.30 0.52 1.95; Si 0.60 -2.06 -1.78; H 0.92 -2.96 -0.64; H 0.02 -0.24 -1.91; H -0.43 -2.79 -2.58; H 1.84 -2.04 -2.63"}]}], "rates": {"°C": [100, 200, 300, 400], "log10_rate_constant_cm3_per_molecule_and_s": {"ωB97M-V": [-30.1, -26.6, -24.3, -22.6], "PW6B95-D3(BJ)": [-28.7, -25.6, -23.4, -21.8], "PBE0-D3(BJ)": [-26.4, -23.7, -21.9, -20.5], "r²SCAN-D4": [-26.5, -23.8, -21.9, -20.6], "range": [3.7, 2.9, 2.4, 2.1]}, "ωB97M-V_log10_chance_per_collision": [-20.7, -17.3, -15.0, -13.3], "ωB97M-V_limited_at_300_°C_by": "a saddle", "ωB97M-V_tunnelling_factor_at_the_highest_saddle": [6.5, 2.8, 1.9, 1.6]}, "doubts": ["A single product has to lose its energy in collisions, so at a reactor's low pressure the rate can be far lower, or the product may fall apart in another way."], "run_times": ["search over shapes, conformers and spins, with the learned potential OrbMol-v2, 2 runs (42 to 47 atoms): 234 to 316 s each on 16 vCPUs (AMD EPYC).", "ωB97X-D3(BJ) relaxations and vibrations, and single points in four functionals, in PySCF, 3 runs (42 to 47 atoms): 6,239 to 14,367 s each on 32 vCPUs (AMD EPYC).", "search over shapes, conformers and spins, with the learned potential OrbMol-v2 (5 atoms): 13 s on 4 vCPUs (Intel Xeon).", "ωB97X-D3(BJ) relaxations and vibrations, and single points in four functionals, in PySCF (5 atoms): 24 s on 4 vCPUs (AMD EPYC).", "search for a reaction's path, with the learned potential OrbMol-v2 (47 atoms): 3,087 s on 16 vCPUs (AMD EPYC).", "ωB97X-D3(BJ) saddle search and vibrations, and single points in four functionals, in PySCF (47 atoms): 23,957 s on 32 vCPUs (AMD EPYC).", "search for a reaction's path, with the learned potential OrbMol-v2 (47 atoms): 2,126 s on 32 vCPUs (AMD EPYC)."]}